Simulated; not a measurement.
{"material": "amorphous Al₅₀Si₅₀ oxynitride with 20% N", "family": "silicate, aluminate and oxynitride glasses", "design": {"Al": 50, "Mg": 0, "Sr": 0, "La": 0, "Y": 0, "Sc": 0, "Ta": 0, "Ti": 0, "nitrogen": 20}, "nominal_atomic_percent": {"Al": 19.3, "Si": 19.3, "O": 49.12, "N": 12.28}, "method": "One small cell of this glass, which a learned potential quenched from the melt. r²SCAN in the DFT code relaxed the atoms without spin, in a cell whose volume the potential had set, and HSE06 was run on the result. A gap lies between a cell's highest filled and lowest empty levels at Γ, so tail and defect states count. The formation energy is from the elements' crystals and O₂ and N₂ molecules, with no correction. The quench is many orders of magnitude faster than any real melt's, and the glass has no hydrogen or pores, so a deposited film may be denser or lighter. This composition may crystallise, unmix or lose nitrogen when it is really melted.", "check_against_measurements": "None of these values has been checked against measurements.", "atoms_in_the_cell": {"Al": 16, "N": 10, "O": 41, "Si": 16}, "shows_crystalline_order": false, "formation_energy_ev_per_atom": -2.589, "r2scan_gap_ev": 3.709, "hse06_gap_ev": 4.627, "relaxation": {"converged": true, "steps": 6, "energy_change_ev": -0.102, "largest_force_left_ev_per_angstrom": 0.048}, "structure_from_the_learned_potential": {"cubic_cell_side_angstrom": 10.104, "positions_angstrom": {"Al": [[4.335, 1.081, 9.742], [0.064, 9.674, 7.769], [7.838, 5.278, 4.456], [9.009, 2.217, 7.861], [9.286, 8.412, 5.021], [8.874, 1.002, 5.395], [8.596, 0.333, 2.715], [2.412, 3.423, 1.139], [8.851, 6.571, 7.191], [5.988, 6.947, 2.625], [2.906, 9.218, 1.669], [5.388, 4.396, 2.079], [7.357, 9.405, 7.714], [0.152, 3.965, 5.317], [1.383, 0.876, 9.881], [2.423, 7.924, 8.965]], "N": [[4.842, 2.999, 5.005], [0.945, 2.866, 2.08], [7.987, 9.577, 4.396], [9.286, 4.287, 3.824], [8.0, 3.297, 8.941], [8.396, 2.119, 1.873], [2.954, 8.822, 3.441], [5.252, 0.357, 4.212], [6.02, 9.061, 6.522], [2.689, 1.471, 3.847]], "O": [[1.49, 9.428, 8.919], [4.137, 10.023, 0.849], [8.883, 8.336, 7.664], [4.539, 5.339, 5.979], [0.071, 1.201, 8.731], [7.446, 1.98, 4.739], [3.665, 3.661, 2.564], [9.746, 2.532, 6.221], [2.409, 6.728, 5.333], [5.513, 3.574, 7.802], [6.59, 5.323, 3.124], [4.56, 6.111, 1.932], [8.92, 9.315, 1.372], [2.496, 4.818, 7.368], [0.031, 9.756, 6.011], [6.717, 0.2, 1.757], [5.939, 1.965, 10.083], [2.616, 5.025, 0.506], [5.877, 4.35, 0.37], [8.436, 6.815, 5.458], [2.773, 2.082, 10.024], [10.034, 0.917, 3.682], [1.199, 6.778, 8.5], [0.077, 5.283, 6.645], [4.458, 0.569, 8.123], [2.271, 4.06, 4.951], [9.107, 4.604, 1.061], [2.738, 7.691, 0.648], [0.437, 7.879, 4.004], [2.123, 6.349, 2.784], [8.528, 5.898, 8.761], [6.774, 7.677, 1.31], [3.356, 9.728, 5.957], [5.866, 7.826, 4.069], [8.146, 0.81, 7.189], [3.826, 8.096, 7.995], [5.893, 2.572, 2.599], [7.075, 9.404, 9.406], [0.412, 4.181, 8.985], [7.032, 4.578, 5.859], [1.491, 0.303, 1.527]], "Si": [[6.829, 1.802, 1.451], [8.973, 4.557, 9.548], [1.252, 1.379, 2.846], [3.561, 0.01, 4.393], [2.952, 5.338, 5.894], [9.411, 3.498, 2.277], [4.432, 9.36, 7.162], [1.978, 7.508, 3.937], [6.342, 3.444, 9.216], [5.943, 1.911, 4.237], [6.322, 9.186, 4.806], [1.097, 5.272, 7.994], [3.352, 3.035, 4.096], [7.408, 9.049, 0.817], [5.557, 4.077, 6.213], [2.996, 6.252, 1.449]]}}, "structure_relaxed_by_dft": {"cubic_cell_side_angstrom": 10.104, "positions_angstrom": {"Al": [[4.327, 1.07, 9.734], [0.055, 9.711, 7.753], [7.812, 5.285, 4.445], [8.996, 2.221, 7.874], [9.294, 8.43, 5.075], [8.867, 1.004, 5.407], [8.602, 0.307, 2.719], [2.41, 3.433, 1.125], [8.795, 6.556, 7.165], [5.983, 6.957, 2.605], [2.897, 9.221, 1.675], [5.388, 4.392, 2.075], [7.358, 9.392, 7.701], [0.1, 3.985, 5.328], [1.375, 0.878, 9.883], [2.415, 7.935, 8.968]], "N": [[4.858, 3.011, 4.978], [0.948, 2.886, 2.078], [7.997, 9.58, 4.417], [9.268, 4.297, 3.82], [7.991, 3.316, 8.939], [8.409, 2.12, 1.866], [2.948, 8.821, 3.448], [5.262, 0.351, 4.214], [6.017, 9.051, 6.522], [2.679, 1.476, 3.855]], "O": [[1.475, 9.434, 8.919], [4.117, 10.017, 0.838], [8.893, 8.333, 7.543], [4.558, 5.336, 6.015], [0.06, 1.219, 8.754], [7.436, 1.991, 4.756], [3.659, 3.678, 2.557], [9.725, 2.555, 6.232], [2.448, 6.736, 5.358], [5.511, 3.537, 7.798], [6.578, 5.323, 3.113], [4.551, 6.111, 1.915], [8.951, 9.263, 1.41], [2.477, 4.798, 7.366], [0.074, 9.814, 5.998], [6.761, 0.184, 1.747], [5.945, 1.937, 10.061], [2.593, 5.037, 0.505], [5.874, 4.337, 0.362], [8.401, 6.801, 5.431], [2.773, 2.086, 10.029], [10.029, 0.935, 3.669], [1.208, 6.772, 8.504], [0.06, 5.3, 6.649], [4.467, 0.554, 8.124], [2.302, 4.086, 4.935], [9.093, 4.624, 1.062], [2.726, 7.694, 0.659], [0.442, 7.84, 4.085], [2.111, 6.343, 2.802], [8.51, 5.921, 8.759], [6.793, 7.658, 1.29], [3.371, 9.717, 5.954], [5.874, 7.834, 4.051], [8.171, 0.795, 7.198], [3.813, 8.095, 7.996], [5.894, 2.551, 2.579], [7.18, 9.387, 9.404], [0.39, 4.197, 8.991], [7.04, 4.57, 5.875], [1.491, 0.311, 1.536]], "Si": [[6.844, 1.779, 1.436], [8.952, 4.585, 9.553], [1.246, 1.391, 2.842], [3.567, 0.012, 4.396], [2.971, 5.338, 5.918], [9.402, 3.515, 2.271], [4.435, 9.346, 7.165], [1.978, 7.498, 3.962], [6.332, 3.421, 9.214], [5.952, 1.902, 4.219], [6.336, 9.178, 4.811], [1.081, 5.275, 7.996], [3.358, 3.045, 4.097], [7.461, 9.017, 0.823], [5.563, 4.068, 6.217], [2.983, 6.256, 1.458]]}}, "run_times": ["a learned potential's quench at 7 K/ps in LAMMPS, 4 melts to a run, 4 runs (399 atoms): 4,614 to 4,731 s each on 4 vCPUs (AMD EPYC).", "a learned potential's quench of 6 small cells in LAMMPS (83 atoms): 305 s on 4 vCPUs (AMD EPYC).", "r²SCAN relaxation, 6 runs (80 to 83 atoms): 34 to 77 s each on 16 vCPUs (AMD EPYC, Intel Xeon).", "r²SCAN single point, 6 runs (80 to 83 atoms): 7 to 18 s each on 16 vCPUs (AMD EPYC, Intel Xeon).", "HSE06 single point, 6 runs (80 to 83 atoms): 14 to 30 s each on 16 vCPUs (AMD EPYC, Intel Xeon)."]}